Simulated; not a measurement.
{"material": "P2₁/c LaTaO₄(100) on Pca2₁ Bi₂MoO₆(100)", "family": "junctions of semiconductors and insulators", "design": {"substrate": "Bi2MoO6", "film": "LaTaO4", "fit": 1}, "method": "One abrupt interface between two stoichiometric slabs in vacuum, at 0 K, with the film strained to the substrate. Indices are on the axes of each space group's standard setting. Each crystal was relaxed beforehand in r²SCAN+rVV10 in VASP. The learned potential PET-MAD ranked its faces and endings, and with D3 chose the arrangement, and but for magnetic metals and some other magnets set the film's thinning and inner displacements and each slab's far face, which DFT holds as they are. r²SCAN+rVV10 in our DFT code (PAW, 480 eV, dipole correction) relaxed up to 6 Å on each side of the interface, and the same atoms of each slab alone, for up to three pairs of endings. The values are those of the pair with the highest work of separation less the cost of its two cuts, which is the potential's less what the bare slabs gain in DFT. Band edges are those of the unstrained bulk crystals in HSE06, plus any spin–orbit shift from r²SCAN in VASP, lined up by the atoms' potentials in each slab's middle, and followed to the interface along any field there.", "check_against_measurements": {"summary": "The valence offsets were compared with published measurements on 103 pairs, whatever face was measured, and the conduction offsets on 40, many of them derived from measured gaps. They were 0.91 and 0.93 eV off (root mean square). Half of the valence offsets were within 0.38 eV, but 19 missed by over 1 eV, and the worst by 3.9 eV. Sorted afterwards, those with a face that is said to be made neutral by a partly filled plane, or with a warning of a field, did no better than predicting no change, and those with a gap of over 6 eV were about 1.2 eV off. The work and the dipole are unchecked. About a fifth of the library was added after this comparison: most of its magnets, ordered alloys and semimetals, every crystal of over 24 atoms, and those with Pr, Nd or a noble gas.", "properties": {"valence offset": {"bar": "missed, with a mean error in a change of 0.92 eV, against a bar of 0.35 and 1.76 for predicting no change", "least_change_taken_as_resolved": "0.95 eV"}, "conduction offset": {"bar": "missed, with a mean error in a change of 0.70 eV, against a bar of 0.35 and 1.42 for predicting no change", "least_change_taken_as_resolved": "0.95 eV"}}}, "warnings": ["Only those faces of Bi₂MoO₆ that have small cells were tried, so it may have one of lower energy.", "Nothing tests how far the two crystals would react in time, or whether this interface could be grown. Other faces, endings or oxygen contents can give very different values."], "caution": "Some of these results are doubtful; see the notes after them.", "substrate": {"formula": "Bi2MoO6", "space_group": "Pca2_1", "lattice_lengths_A": [5.474, 16.184, 5.473], "face": "(100)", "cells_in_the_ending": 1, "outer_planes_before_relaxing": "O₃, O at 0.6 Å, Bi₂O₂ at 1.4 Å, Bi₂Mo₂ at 1.7 Å (the cut goes through a plane of O₆, and leaves it partly filled, with O₃)", "on_the_relaxed_bare_face": "each element's outermost atom lies at a depth of 0.0 Å for O, 0.9 Å for Bi and 1.1 Å for Mo", "hse06_gap_eV": 3.05, "r2scan_rvv10_gap_without_spin_orbit_coupling_eV": 2.25, "spin_orbit_coupling_included": true, "bare_ionisation_energy_eV": 7.92, "bare_electron_affinity_eV": 4.87}, "film": {"formula": "LaTaO4", "space_group": "P2_1/c", "lattice_lengths_A": [7.617, 5.561, 7.799], "face": "(100)", "cells_in_the_ending": 1, "outer_planes_before_relaxing": "La₂O₂, O₂ at 0.3 Å, Ta₂O₂ at 1.6 Å, O₂ at 2.5 Å", "on_the_relaxed_bare_face": "each element's outermost atom lies at a depth of 0.0 Å for O, 0.6 Å for La and 1.4 Å for Ta", "note": "The lattice lengths are the unstrained crystal's, and the bare levels the strained film's.", "hse06_gap_eV": 5.0, "r2scan_rvv10_gap_without_spin_orbit_coupling_eV": 3.98, "spin_orbit_coupling_included": true, "bare_ionisation_energy_eV": 7.09, "bare_electron_affinity_eV": 2.09}, "fit": "2 cells of LaTaO₄(100) on 1 of Bi₂MoO₆(100), with [010] along [001], in 88.6 Å² and 270 atoms; the film is strained by +3.8% and −1.6% in the plane and −0.6% along its normal", "values": {"valence_offset_eV": 0.12, "conduction_offset_eV": 2.07, "work_of_separation_J_per_m2": 1.05, "shortest_distance_across_A": 2.07, "interface_dipole_eV": -0.71, "alignment": "between types I and II, as the two valence edges are nearly level"}, "standard_errors": {"valence_offset_eV": 0.08, "conduction_offset_eV": 0.08, "interface_dipole_eV": 0.09, "shortest_distance_across_A": 0.01}, "definitions": {"valence_offset_eV": "The film's valence edge less the substrate's.", "conduction_offset_eV": "The film's conduction edge less the substrate's.", "work_of_separation_J_per_m2": "The energy to part the interface into two relaxed slabs, with the film still strained.", "shortest_distance_across_A": "The shortest distance between an atom of the substrate and one of the film.", "interface_dipole_eV": "How far joining raises the film's levels against the substrate's, from where a common vacuum level puts them.", "standard_errors": "Rough allowances for tied endings, a field in a slab, charge in r²SCAN's bands or a semimetal's gap on the k-mesh. They aren't statistical, and leave out the method's own error."}, "search": ["the learned potential PET-MAD, with D3's dispersion, relaxed 48 placings of 3 pairs of endings, and has a work of separation of 1.16 J/m² for this one", "Bi₂MoO₆ ends, before relaxing and in one cell of its face, in O₃, O at 0.6 Å, Bi₂O₂ at 1.4 Å, Bi₂Mo₂ at 1.7 Å (the cut goes through a plane of O₆, and leaves it partly filled, with O₃)", "LaTaO₄ ends, before relaxing and in one cell of its face, in La₂O₂, O₂ at 0.3 Å, Ta₂O₂ at 1.6 Å, O₂ at 2.5 Å"], "other_endings": ["in the same DFT with Bi₂MoO₆ ending in another arrangement of the same planes, which ranks 0.00 J/m² behind: valence offset −0.05 eV, conduction offset +1.91 eV, dipole −0.54 eV and work of separation 1.04 J/m², with a bare ionisation energy of 7.58 eV for Bi₂MoO₆ and O–Bi nearest across (its joined cell's furthest atom, of Bi, moved 1.44 Å; less sure, for a rearranged joined cell and the start of a reaction or of mixing)", "in the same DFT with Bi₂MoO₆ ending in O, BiO at 0.8 Å, BiMoO at 1.2 Å, O₅ at 2.4 Å (the cut goes through a plane of O₄, and leaves it partly filled, with O), which ranks 0.14 J/m² behind: valence offset −0.72 eV, conduction offset +1.23 eV, dipole −0.46 eV and work of separation 0.81 J/m², with a bare ionisation energy of 6.82 eV for Bi₂MoO₆ and O–Mo nearest across (its joined cell's furthest atom, of O, moved 1.40 Å; less sure, for a rearranged joined cell)", "another pair of endings ties with the first, in this ranking or in the potential's alone, so its values could have come first"], "bonding": "shortest distance across 2.07 Å (O–Bi, the film's atom first); contacts within 1.17 times their covalent radii and 0.7 Å of both atoms' shortest: O–Bi 1.1 per nm² at 2.07 Å, La–O 5.6 per nm² at 2.49–2.58 Å", "structure": {"cell_A": [[5.473, 0.0, 0.0], [0.0, 16.184, 0.0], [0.0, 0.0, 56.0]], "symbols": "O O O O O O Bi Bi Mo Mo Bi Bi O O O O O O O O O O O O Bi Bi Mo Mo Bi Bi O O O O O O O O O O O O Bi Bi Mo Mo Bi Bi O O O O O O O O O O O O Bi Bi Mo Mo Bi Bi O O O O O O O O O O O O Bi Bi Mo Mo Bi Bi O O O O O O O O O O O O Bi Bi Mo Mo Bi Bi O O O O O O O O O O O O Bi Bi Mo Mo Bi Bi O O O O O O O O La La O O Ta Ta O O O O O O O O Ta Ta O O La La O O O O La La O O Ta Ta O O O O O O O O Ta Ta O O La La O O O O La La O O Ta Ta O O O O O O O O Ta Ta O O La La O O O O La La O O Ta Ta O O O O O O O O Ta Ta O O La La O O O O La La O O Ta Ta O O O O O O O O Ta Ta O O La La O O O O La La O O Ta Ta O O O O O O O O Ta Ta O O La La O O", "substrate_atoms": 126, "positions_from_the_learned_potential_A": [[1.62, 3.78, 7.2], [3.43, 8.18, 7.31], [3.71, 16.05, 7.4], [3.98, 12.14, 7.58], [0.82, 13.6, 7.89], [3.8, 5.36, 7.91], [2.83, 14.69, 8.73], [5.03, 7.14, 8.04], [2.66, 4.1, 8.52], [5.42, 12.18, 8.54], [2.8, 9.57, 8.82], [5.06, 1.06, 8.45], [0.51, 10.44, 8.47], [3.34, 2.44, 8.91], [1.56, 4.74, 9.75], [1.95, 12.26, 9.85], [1.49, 16.1, 9.74], [4.36, 8.05, 9.86], [1.63, 8.14, 9.96], [4.22, 16.12, 10.05], [4.72, 12.56, 10.16], [4.21, 4.49, 10.4], [0.53, 2.42, 10.77], [3.42, 10.36, 11.06], [2.56, 1.27, 11.13], [0.11, 9.26, 11.27], [2.84, 12.1, 11.34], [0.1, 4.11, 11.4], [2.72, 6.79, 11.4], [5.44, 14.88, 11.51], [0.62, 5.87, 11.82], [3.19, 13.9, 11.72], [1.51, 11.81, 12.47], [2.04, 3.73, 12.49], [1.53, 0.03, 12.63], [4.36, 8.11, 12.65], [1.61, 8.12, 12.76], [4.28, 0.02, 12.77], [4.77, 3.78, 12.96], [4.2, 11.85, 13.05], [0.51, 13.89, 13.71], [3.34, 5.83, 13.78], [2.75, 14.92, 13.97], [0.08, 6.83, 13.99], [2.84, 4.06, 14.04], [0.1, 12.13, 14.13], [2.81, 9.36, 14.18], [0.02, 1.27, 14.2], [0.6, 10.36, 14.39], [3.25, 2.29, 14.46], [1.47, 4.33, 15.12], [2.03, 12.4, 15.22], [1.55, 16.16, 15.4], [4.35, 8.06, 15.42], [1.61, 8.06, 15.49], [4.28, 16.16, 15.51], [4.77, 12.4, 15.69], [4.2, 4.33, 15.79], [0.51, 2.29, 16.45], [3.34, 10.36, 16.52], [2.75, 1.27, 16.71], [0.08, 9.36, 16.73], [2.84, 12.13, 16.78], [0.1, 4.06, 16.87], [2.81, 6.83, 16.92], [0.02, 14.92, 16.94], [0.6, 5.83, 17.13], [3.25, 13.89, 17.2], [1.47, 11.85, 17.86], [2.03, 3.78, 17.95], [1.55, 0.02, 18.14], [4.35, 8.12, 18.15], [1.61, 8.12, 18.23], [4.28, 0.02, 18.24], [4.77, 3.78, 18.43], [4.2, 11.85, 18.53], [0.51, 13.89, 19.19], [3.34, 5.83, 19.26], [2.75, 14.92, 19.45], [0.08, 6.83, 19.47], [2.84, 4.06, 19.51], [0.1, 12.13, 19.61], [2.81, 9.36, 19.66], [0.02, 1.27, 19.67], [0.6, 10.36, 19.86], [3.25, 2.29, 19.93], [1.47, 4.33, 20.59], [2.03, 12.4, 20.69], [1.57, 0.01, 20.87], [4.4, 8.07, 20.94], [1.66, 8.06, 21.04], [4.31, 16.13, 21.04], [4.75, 12.48, 21.17], [4.22, 4.41, 21.24], [0.62, 2.29, 22.09], [3.27, 10.33, 21.92], [2.78, 1.29, 22.13], [0.21, 9.26, 22.29], [2.85, 12.05, 22.22], [0.03, 4.01, 22.37], [3.0, 6.92, 22.49], [5.33, 14.82, 22.45], [0.89, 5.51, 22.86], [3.3, 13.84, 22.9], [1.42, 11.91, 23.2], [2.27, 2.64, 24.43], [1.56, 0.01, 23.62], [4.54, 7.99, 23.71], [1.7, 8.08, 23.79], [4.32, 16.15, 23.94], [4.64, 3.7, 23.86], [4.3, 11.5, 23.91], [0.54, 13.77, 24.81], [3.05, 5.69, 24.76], [2.66, 14.93, 24.99], [0.42, 6.8, 24.93], [2.85, 4.05, 25.45], [0.07, 12.05, 25.03], [2.58, 9.44, 26.4], [0.39, 1.36, 24.93], [1.38, 10.89, 25.49], [4.12, 3.62, 26.57], [1.38, 4.3, 26.38], [1.32, 16.17, 26.25], [0.95, 8.15, 26.57], [4.64, 12.06, 26.54], [4.52, 15.27, 48.79], [1.67, 11.23, 48.8], [3.08, 13.52, 48.13], [3.11, 9.47, 48.14], [1.84, 15.56, 48.43], [4.35, 11.52, 48.43], [0.28, 15.5, 47.37], [0.44, 11.45, 47.37], [5.46, 9.32, 47.33], [0.73, 13.36, 47.33], [2.13, 10.81, 46.32], [4.06, 14.86, 46.32], [1.31, 15.6, 45.62], [4.88, 11.55, 45.62], [3.53, 0.94, 44.72], [2.66, 13.08, 44.72], [3.22, 10.92, 44.7], [2.97, 14.97, 44.7], [1.76, 10.85, 43.45], [4.43, 14.9, 43.44], [0.43, 12.96, 43.4], [0.29, 0.82, 43.4], [4.4, 11.1, 43.11], [1.79, 15.15, 43.11], [4.53, 0.73, 41.4], [1.66, 12.87, 41.4], [3.02, 15.06, 41.1], [3.16, 11.02, 41.11], [1.69, 9.07, 41.06], [4.5, 13.12, 41.06], [0.25, 0.94, 39.8], [0.47, 13.07, 39.8], [5.39, 10.89, 39.81], [0.8, 14.94, 39.81], [2.16, 12.38, 38.93], [4.03, 0.25, 38.93], [1.29, 9.11, 38.15], [4.89, 13.16, 38.15], [3.54, 10.6, 37.27], [2.65, 14.65, 37.27], [3.21, 12.47, 37.28], [2.98, 0.33, 37.28], [1.76, 12.42, 36.02], [4.43, 0.28, 36.02], [0.43, 14.52, 35.98], [0.29, 10.48, 35.98], [4.4, 12.67, 35.68], [1.79, 0.53, 35.68], [4.53, 10.39, 33.97], [1.66, 14.43, 33.98], [3.02, 0.44, 33.68], [3.16, 12.58, 33.68], [1.69, 10.64, 33.64], [4.5, 14.68, 33.64], [0.25, 10.56, 32.38], [0.48, 14.65, 32.35], [5.4, 12.42, 32.39], [0.8, 0.33, 32.39], [2.13, 13.94, 31.51], [4.01, 9.9, 31.51], [1.23, 10.62, 30.67], [4.87, 14.67, 30.76], [3.49, 12.16, 29.85], [2.62, 16.15, 29.84], [3.16, 14.1, 29.76], [3.0, 10.03, 29.86], [1.64, 13.91, 28.64], [4.46, 9.93, 28.66], [0.52, 16.04, 28.55], [0.19, 12.09, 28.79], [4.34, 14.3, 28.29], [1.83, 10.27, 28.18], [4.52, 7.18, 48.79], [1.67, 3.13, 48.8], [3.08, 5.43, 48.13], [3.11, 1.38, 48.14], [1.84, 7.47, 48.43], [4.35, 3.42, 48.43], [0.28, 7.41, 47.37], [0.44, 3.36, 47.37], [5.46, 1.23, 47.33], [0.73, 5.27, 47.33], [2.13, 2.72, 46.32], [4.06, 6.77, 46.32], [1.31, 7.5, 45.62], [4.88, 3.46, 45.62], [3.53, 9.03, 44.72], [2.66, 4.99, 44.72], [3.22, 2.83, 44.7], [2.97, 6.87, 44.7], [1.76, 2.76, 43.45], [4.43, 6.81, 43.44], [0.43, 4.87, 43.4], [0.29, 8.91, 43.4], [4.4, 3.01, 43.11], [1.79, 7.06, 43.11], [4.53, 8.82, 41.4], [1.66, 4.78, 41.4], [3.02, 6.97, 41.1], [3.16, 2.92, 41.11], [1.69, 0.98, 41.06], [4.5, 5.02, 41.06], [0.25, 9.03, 39.8], [0.47, 4.98, 39.8], [5.39, 2.8, 39.81], [0.8, 6.85, 39.81], [2.16, 4.29, 38.93], [4.03, 8.34, 38.93], [1.29, 1.02, 38.15], [4.89, 5.07, 38.15], [3.54, 2.51, 37.27], [2.65, 6.55, 37.27], [3.21, 4.38, 37.28], [2.98, 8.42, 37.28], [1.76, 4.33, 36.02], [4.43, 8.37, 36.02], [0.43, 6.43, 35.98], [0.29, 2.39, 35.98], [4.4, 4.58, 35.68], [1.79, 8.63, 35.68], [4.53, 2.29, 33.97], [1.66, 6.34, 33.98], [3.02, 8.53, 33.68], [3.16, 4.49, 33.68], [1.69, 2.55, 33.64], [4.5, 6.59, 33.64], [0.25, 2.5, 32.34], [0.47, 6.49, 32.36], [5.4, 4.39, 32.42], [0.79, 8.41, 32.38], [2.17, 5.89, 31.53], [4.03, 1.83, 31.51], [1.33, 2.63, 30.77], [4.81, 6.61, 30.8], [3.53, 4.02, 29.74], [2.66, 8.16, 29.79], [3.15, 5.87, 29.75], [3.0, 1.88, 29.76], [1.52, 5.85, 28.84], [4.55, 1.71, 28.71], [0.32, 7.93, 28.94], [0.24, 3.85, 28.51], [4.26, 6.28, 28.27], [1.79, 2.06, 28.31]], "relaxed_positions_A": [[1.62, 3.78, 7.2], [3.43, 8.18, 7.31], [3.71, 16.05, 7.4], [3.98, 12.14, 7.58], [0.82, 13.6, 7.89], [3.8, 5.36, 7.91], [2.83, 14.69, 8.73], [5.03, 7.14, 8.04], [2.66, 4.1, 8.52], [5.42, 12.18, 8.54], [2.8, 9.57, 8.82], [5.06, 1.06, 8.45], [0.51, 10.44, 8.47], [3.34, 2.44, 8.91], [1.56, 4.74, 9.75], [1.95, 12.26, 9.85], [1.49, 16.1, 9.74], [4.36, 8.05, 9.86], [1.63, 8.14, 9.96], [4.22, 16.12, 10.05], [4.72, 12.56, 10.16], [4.21, 4.49, 10.4], [0.53, 2.42, 10.77], [3.42, 10.36, 11.06], [2.56, 1.27, 11.13], [0.11, 9.26, 11.27], [2.84, 12.1, 11.34], [0.1, 4.11, 11.4], [2.72, 6.79, 11.4], [5.44, 14.88, 11.51], [0.62, 5.87, 11.82], [3.19, 13.9, 11.72], [1.51, 11.81, 12.47], [2.04, 3.73, 12.49], [1.53, 0.03, 12.63], [4.36, 8.11, 12.65], [1.61, 8.12, 12.76], [4.28, 0.02, 12.77], [4.77, 3.78, 12.96], [4.2, 11.85, 13.05], [0.51, 13.89, 13.71], [3.34, 5.83, 13.78], [2.75, 14.92, 13.97], [0.08, 6.83, 13.99], [2.84, 4.06, 14.04], [0.1, 12.13, 14.13], [2.81, 9.36, 14.18], [0.02, 1.27, 14.2], [0.6, 10.36, 14.39], [3.25, 2.29, 14.46], [1.47, 4.33, 15.12], [2.03, 12.4, 15.22], [1.55, 16.16, 15.4], [4.35, 8.06, 15.42], [1.61, 8.06, 15.49], [4.28, 16.16, 15.51], [4.77, 12.4, 15.69], [4.2, 4.33, 15.79], [0.51, 2.29, 16.45], [3.34, 10.36, 16.52], [2.75, 1.27, 16.71], [0.08, 9.36, 16.73], [2.84, 12.13, 16.78], [0.1, 4.06, 16.87], [2.81, 6.83, 16.92], [0.02, 14.92, 16.94], [0.6, 5.83, 17.13], [3.25, 13.89, 17.2], [1.47, 11.85, 17.86], [2.03, 3.78, 17.95], [1.55, 0.02, 18.14], [4.35, 8.12, 18.15], [1.61, 8.12, 18.23], [4.28, 0.02, 18.24], [4.77, 3.78, 18.43], [4.2, 11.85, 18.53], [0.51, 13.89, 19.19], [3.34, 5.83, 19.26], [2.75, 14.92, 19.45], [0.08, 6.83, 19.47], [2.84, 4.06, 19.51], [0.1, 12.13, 19.61], [2.81, 9.36, 19.66], [0.02, 1.27, 19.67], [0.6, 10.36, 19.86], [3.25, 2.29, 19.93], [1.47, 4.33, 20.59], [2.03, 12.4, 20.69], [1.57, -0.01, 20.88], [4.4, 8.05, 20.93], [1.65, 8.04, 21.0], [4.3, 16.13, 21.02], [4.75, 12.46, 21.15], [4.22, 4.43, 21.21], [0.59, 2.28, 22.05], [3.25, 10.33, 21.91], [2.77, 1.25, 22.19], [0.2, 9.25, 22.3], [2.82, 12.06, 22.24], [-0.0, 3.98, 22.37], [2.98, 6.9, 22.51], [5.32, 14.84, 22.48], [0.88, 5.45, 22.88], [3.28, 13.83, 22.88], [1.36, 11.91, 23.16], [2.19, 2.62, 24.38], [1.53, 0.01, 23.64], [4.53, 7.97, 23.7], [1.65, 8.05, 23.75], [4.29, 16.18, 23.92], [4.55, 3.66, 23.83], [4.25, 11.52, 23.9], [0.56, 13.75, 24.81], [2.98, 5.7, 24.73], [2.6, 14.91, 25.06], [0.41, 6.8, 24.97], [2.79, 4.05, 25.41], [0.03, 12.03, 25.02], [2.58, 9.47, 26.42], [0.37, 1.35, 25.0], [1.32, 10.85, 25.41], [4.06, 3.62, 26.52], [1.32, 4.27, 26.33], [1.3, 16.14, 26.28], [0.95, 8.15, 26.54], [4.62, 12.04, 26.51], [4.46, 15.25, 48.73], [1.61, 11.21, 48.73], [3.02, 13.5, 48.07], [3.05, 9.46, 48.08], [1.78, 15.54, 48.36], [4.29, 11.5, 48.37], [0.22, 15.48, 47.31], [0.38, 11.44, 47.31], [5.4, 9.3, 47.27], [0.67, 13.34, 47.26], [2.07, 10.79, 46.26], [4.0, 14.84, 46.26], [1.25, 15.58, 45.56], [4.81, 11.53, 45.56], [3.47, 0.92, 44.65], [2.6, 13.06, 44.66], [3.16, 10.9, 44.64], [2.91, 14.95, 44.64], [1.7, 10.84, 43.38], [4.36, 14.88, 43.38], [0.37, 12.94, 43.34], [0.23, 0.8, 43.34], [4.33, 11.09, 43.05], [1.73, 15.13, 43.04], [4.47, 0.71, 41.34], [1.6, 12.85, 41.34], [2.96, 15.04, 41.04], [3.1, 11.0, 41.05], [1.63, 9.05, 41.0], [4.44, 13.1, 41.0], [0.19, 0.92, 39.74], [0.41, 13.05, 39.74], [5.33, 10.88, 39.75], [0.74, 14.92, 39.75], [2.1, 12.37, 38.87], [3.97, 0.23, 38.87], [1.23, 9.1, 38.09], [4.83, 13.14, 38.09], [3.48, 10.58, 37.21], [2.59, 14.63, 37.21], [3.14, 12.45, 37.22], [2.92, 0.31, 37.22], [1.7, 12.4, 35.96], [4.36, 0.26, 35.96], [0.37, 14.51, 35.92], [0.23, 10.46, 35.92], [4.33, 12.65, 35.62], [1.73, 0.52, 35.62], [4.47, 10.37, 33.91], [1.6, 14.42, 33.91], [2.96, 0.42, 33.62], [3.1, 12.56, 33.62], [1.63, 10.62, 33.58], [4.44, 14.66, 33.58], [0.19, 10.53, 32.35], [0.42, 14.62, 32.31], [5.35, 12.4, 32.3], [0.71, 0.31, 32.3], [2.09, 13.95, 31.43], [3.93, 9.91, 31.44], [1.13, 10.58, 30.59], [4.84, 14.62, 30.67], [3.39, 12.16, 29.78], [2.58, 16.17, 29.78], [3.09, 14.13, 29.7], [2.93, 10.06, 29.82], [1.57, 13.93, 28.57], [4.36, 9.95, 28.56], [0.41, 16.05, 28.62], [0.12, 12.12, 28.81], [4.26, 14.33, 28.19], [1.74, 10.32, 28.11], [4.46, 7.16, 48.73], [1.61, 3.12, 48.73], [3.02, 5.41, 48.07], [3.05, 1.36, 48.08], [1.78, 7.45, 48.36], [4.29, 3.4, 48.37], [0.22, 7.39, 47.31], [0.38, 3.34, 47.31], [5.4, 1.21, 47.27], [0.67, 5.25, 47.26], [2.07, 2.7, 46.26], [4.0, 6.75, 46.26], [1.25, 7.49, 45.56], [4.81, 3.44, 45.56], [3.47, 9.02, 44.65], [2.6, 4.97, 44.66], [3.16, 2.81, 44.64], [2.91, 6.86, 44.64], [1.7, 2.74, 43.38], [4.36, 6.79, 43.38], [0.37, 4.85, 43.34], [0.23, 8.89, 43.34], [4.33, 2.99, 43.05], [1.73, 7.04, 43.04], [4.47, 8.8, 41.34], [1.6, 4.76, 41.34], [2.96, 6.95, 41.04], [3.1, 2.9, 41.05], [1.63, 0.96, 41.0], [4.44, 5.01, 41.0], [0.19, 9.01, 39.74], [0.41, 4.96, 39.74], [5.33, 2.78, 39.75], [0.74, 6.83, 39.75], [2.1, 4.27, 38.87], [3.97, 8.32, 38.87], [1.23, 1.0, 38.09], [4.83, 5.05, 38.09], [3.48, 2.49, 37.21], [2.59, 6.54, 37.21], [3.14, 4.36, 37.22], [2.92, 8.41, 37.22], [1.7, 4.31, 35.96], [4.36, 8.35, 35.96], [0.37, 6.41, 35.92], [0.23, 2.37, 35.92], [4.33, 4.56, 35.62], [1.73, 8.61, 35.62], [4.47, 2.28, 33.91], [1.6, 6.32, 33.91], [2.96, 8.52, 33.62], [3.1, 4.47, 33.62], [1.63, 2.53, 33.58], [4.44, 6.57, 33.58], [0.18, 2.48, 32.3], [0.41, 6.47, 32.32], [5.35, 4.37, 32.34], [0.71, 8.4, 32.3], [2.11, 5.9, 31.44], [3.95, 1.85, 31.42], [1.24, 2.61, 30.69], [4.74, 6.59, 30.74], [3.43, 4.04, 29.65], [2.61, 8.18, 29.71], [3.08, 5.92, 29.68], [2.92, 1.92, 29.7], [1.45, 5.88, 28.76], [4.47, 1.74, 28.62], [0.24, 7.96, 28.94], [0.19, 3.87, 28.52], [4.21, 6.31, 28.19], [1.71, 2.06, 28.23]], "largest_force_eV_per_A": 0.188}, "notes_on_the_results": {"warnings": ["Bi₂MoO₆'s bare levels, and so the dipole, are those of its partly filled plane, and may be far from a real surface's. So may the line-up, where the crystals hardly bond.", "The joined cell has rearranged, moving an atom of O in Bi₂MoO₆ by 1.9 Å, and another search could end elsewhere.", "The crystals have begun to react or mix, and the values include that. These atoms have lost at least half of their shortest bonds to their own crystal, and are bonded to the other: 1 Bi of Bi₂MoO₆ (from O to O).", "Alone, the slab of Bi₂MoO₆ has rearranged, moving an atom of O by 1.6 Å, much as in the joined cell. Its bare levels are that slab's, and the work is measured against it."]}, "run_times": ["structure search with the learned potential PET-MAD and D3 (270 atoms): 940 s on 16 vCPUs (Intel Xeon).", "r²SCAN+rVV10 potentials and edges of a bulk crystal in our DFT code, 2 runs (24 to 36 atoms): 8 to 11 s each on 16 vCPUs (AMD EPYC).", "HSE06 band edges of a bulk crystal in our DFT code, 2 runs (24 to 36 atoms): 14 to 47 s each on 60 vCPUs (AMD EPYC).", "r²SCAN+rVV10 relaxation of a slab in our DFT code, 3 runs (270 atoms): 1,104 to 1,405 s each on 60 vCPUs (Intel Xeon).", "r²SCAN+rVV10 single point of a slab in our DFT code, 3 runs (270 atoms): 191 to 256 s each on 60 vCPUs (Intel Xeon).", "r²SCAN+rVV10 relaxation of a slab in our DFT code, 4 runs (126 to 144 atoms): 219 to 352 s each on 16 vCPUs (AMD EPYC, Intel Xeon).", "r²SCAN+rVV10 single point of a slab in our DFT code, 4 runs (126 to 144 atoms): 93 to 161 s each on 16 vCPUs (AMD EPYC, Intel Xeon)."]}